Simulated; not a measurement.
{"formula": "AgGaS2", "space_group": "Pna2_1", "property": "elastic stiffness", "method": {"name": "r²SCAN, from the stresses under strains of about 1% with the atoms relaxed, at 0 K", "program": "dft", "known_error": "In our tests of r²SCAN on semiconductors and insulators without moments, the bulk modulus was typically 6% from the measured one (167 crystals), and the shear modulus 4%, mostly too high (57)."}, "notes": ["The constants are the independent ones, in Voigt's notation, with x along a and y in the plane of a and b.", "The first three moduli are a polycrystal's, as Hill's means of Reuss's and Voigt's bounds, and they give the sound speeds and the Debye temperature. The hydrostatic bulk modulus is a single crystal's, in the limit of zero pressure. The minimum conductivity is Cahill's estimate of what vibrations alone would carry in the same solid fully disordered, at high temperature, and isn't the crystal's.", "An elastically stable crystal can still have unstable vibrations.", "The remaining notes are on the crystal's structure and ground state.", "r²SCAN puts Cu's and Ag's filled d levels too high, so such a compound's gap is typically 0.6 to 1.1 eV too narrow, and can close."], "structure": {"cell": {"a": 6.631, "b": 8.043, "c": 6.478}, "sites": [["Ag", "4a", 0.0856, 0.1263, 0], ["Ga", "4a", 0.0689, 0.6261, 0.008], ["S", "4a", 0.0589, 0.6083, 0.6545], ["S", "4a", 0.1001, 0.1404, 0.6097]], "relaxed_in": "r²SCAN", "starting_structure": "a guess, made by putting other elements into another crystal's structure, and relaxing or resizing it with learned potentials"}, "values": {"bulk_modulus_GPa": 67.4, "shear_modulus_GPa": 21.1, "young_modulus_GPa": 57.4, "poisson_ratio": 0.36, "elastically_stable": true, "elastic_constants_GPa": {"C11": 90.3, "C12": 54.4, "C13": 48.0, "C22": 96.2, "C23": 50.6, "C33": 117, "C44": 21.0, "C55": 17.5, "C66": 19.1}, "density_g_per_cm3": 4.65, "hydrostatic_bulk_modulus_GPa": 67.2, "bulk_modulus_bounds_GPa": [67.2, 67.7], "shear_modulus_bounds_GPa": [20.7, 21.5], "universal_anisotropy_index": 0.21, "bulk_over_shear_modulus": 3.19, "young_moduli_along_x_y_z_GPa": [55.4, 58.3, 83.7], "linear_compressibilities_along_x_y_z_per_TPa": [6.0, 4.91, 3.97], "longitudinal_sound_speed_km_per_s": 4.54, "transverse_sound_speed_km_per_s": 2.13, "mean_sound_speed_km_per_s": 2.4, "debye_temperature_K": 257, "minimum_lattice_thermal_conductivity_W_per_m_K": 0.63}, "measured": ["Measured on AgGaS2 (I-42d): Debye temperature 255 K (T -> 0 K).", "Measured on AgGaS2 (I-42d): Debye temperature 255 K (T → 0 K).", "Measured on AgGaS2 (I-42d): Debye temperature 255 K (single crystal).", "Measured on AgGaS2 (I-42d): Poisson's ratio 0.37.", "Measured on AgGaS2 (I-42d): Young's modulus 52 GPa.", "Measured on AgGaS2 (I-42d): bulk modulus 66.8 GPa.", "Measured on AgGaS2 (chalcopyrite, I-42d): density 4.72 g/cm³ (X-ray).", "Measured on AgGaS2 (I-42d): density 4.702 g/cm³ (298 K).", "Measured on AgGaS2 (I-42d): shear modulus 19 GPa."], "ground_state": {"method": "r²SCAN", "program": "dft", "energy_above_hull_meV_per_atom": 0, "magnetic_order": "none"}, "run_times": {"this_property": ["r²SCAN relaxation in a fixed cell for the elastic constants, 7 runs (16 atoms, 72 k-points): from 15 s (2 steps) to 35 s (5 steps) on 16 vCPUs (AMD EPYC), summing to 3.5 min."]}}